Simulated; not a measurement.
{"formula": "Ba2Ga2O5", "space_group": "Imma", "property": "infrared spectrum", "method": {"name": "r²SCAN, from the harmonic vibrations at Γ and the Born charges", "program": "dft", "known_error": "In our tests of r²SCAN on 200 measured infrared and Raman lines of 41 crystals, half of the frequencies were within 1.6% and nine in ten within 7%, soft ones worst, but no intensity was compared with a measurement."}, "notes": ["By symmetry, the optical modes are 6Ag + 4B1g + 4B2g + 7B3g, seen in Raman spectra alone; 10B1u + 8B2u + 7B3u, seen in infrared spectra alone; and 5Au, seen in neither.", "Only a few kinds of bond are examined in naming a mode's motion, so it may also stretch others.", "The lines are at their harmonic, transverse frequencies, and a negative one is imaginary. Stability away from Γ wasn't calculated. Intensities are areas, averaged over directions and for a mole of the formula as it's written. A relative one has the largest as 100, and is null where symmetry forbids the line. Brackets give the direction of the field that is absorbed. Only the main shares of the kinetic energy are given.", "The remaining notes are on the crystal's structure and ground state.", "The gap in r²SCAN is typically 20 to 30% too narrow, by our tests."], "caution": "Some of these results are doubtful; see the notes after them.", "structure": {"cell": {"a": 5.769, "b": 15.347, "c": 5.87}, "sites": [["Ba", "8h", 0, 0.1176, 0.5007], ["Ga", "4a", 0, 0, 0], ["Ga", "4e", 0, 0.25, 0.0579], ["O", "4c", 0.25, 0.25, 0.25], ["O", "8g", 0.25, 0.0073, 0.25], ["O", "8h", 0, 0.1392, 0.9424]], "relaxed_in": "r²SCAN", "starting_structure": "a guess, made by putting other elements into another crystal's structure, and relaxing or resizing it with learned potentials"}, "values": {"infrared_active_lines": 25, "strongest_line_cm-1": null, "as_calculated_for_the_unstable_structure": {"strongest_line_cm-1": 225, "its_intensity_km_per_mol": 1476, "total_intensity_km_per_mol": 6504, "highest_polar_longitudinal_frequency_cm-1": 874, "lines": [{"frequency_cm-1": -195, "symmetry": "B1g", "relative_intensity": null, "raman_active": true, "kinetic_energy": "O 100%", "motion": "stretches Ga–O"}, {"frequency_cm-1": 64, "symmetry": "B3g", "relative_intensity": null, "raman_active": true, "kinetic_energy": "O 43%, Ba 39%, Ga 18%"}, {"frequency_cm-1": 83, "symmetry": "B3u (∥ a)", "relative_intensity": 0, "raman_active": false, "kinetic_energy": "O 98%"}, {"frequency_cm-1": 95, "symmetry": "B2u (∥ b)", "relative_intensity": 27, "raman_active": false, "kinetic_energy": "Ga 78%, O 20%", "motion": "stretches Ga–O"}, {"frequency_cm-1": 95, "symmetry": "B1g", "relative_intensity": null, "raman_active": true, "kinetic_energy": "Ba 99%"}, {"frequency_cm-1": 100, "symmetry": "Au", "relative_intensity": null, "raman_active": false, "kinetic_energy": "Ba 84%, Ga 15%"}, {"frequency_cm-1": 108, "symmetry": "B1u (∥ c)", "relative_intensity": 0, "raman_active": false, "kinetic_energy": "Ba 86%"}, {"frequency_cm-1": 109, "symmetry": "B2u (∥ b)", "relative_intensity": 0, "raman_active": false, "kinetic_energy": "Ba 77%, Ga 19%"}, {"frequency_cm-1": 118, "symmetry": "B2g", "relative_intensity": null, "raman_active": true, "kinetic_energy": "Ba 98%"}, {"frequency_cm-1": 127, "symmetry": "B3g", "relative_intensity": null, "raman_active": true, "kinetic_energy": "Ba 61%, O 22%, Ga 18%"}, {"frequency_cm-1": 129, "symmetry": "Ag", "relative_intensity": null, "raman_active": true, "kinetic_energy": "Ba 95%"}, {"frequency_cm-1": 132, "symmetry": "B3g", "relative_intensity": null, "raman_active": true, "kinetic_energy": "Ba 98%"}, {"frequency_cm-1": 134, "symmetry": "B3u (∥ a)", "relative_intensity": 20, "raman_active": false, "kinetic_energy": "Ga 56%, O 24%, Ba 20%"}, {"frequency_cm-1": 144, "symmetry": "B1u (∥ c)", "relative_intensity": 6, "raman_active": false, "kinetic_energy": "Ga 85%"}, {"frequency_cm-1": 148, "symmetry": "B1u (∥ c)", "relative_intensity": 9, "raman_active": false, "kinetic_energy": "Ga 92%"}, {"frequency_cm-1": 155, "symmetry": "Ag", "relative_intensity": null, "raman_active": true, "kinetic_energy": "Ba 96%"}, {"frequency_cm-1": 157, "symmetry": "B2u (∥ b)", "relative_intensity": 10, "raman_active": false, "kinetic_energy": "Ba 42%, Ga 39%, O 19%"}, {"frequency_cm-1": 159, "symmetry": "B3u (∥ a)", "relative_intensity": 2, "raman_active": false, "kinetic_energy": "Ga 76%, Ba 22%"}, {"frequency_cm-1": 165, "symmetry": "Au", "relative_intensity": null, "raman_active": false, "kinetic_energy": "O 90%"}, {"frequency_cm-1": 166, "symmetry": "B1u (∥ c)", "relative_intensity": 2, "raman_active": false, "kinetic_energy": "Ga 51%, Ba 36%"}, {"frequency_cm-1": 221, "symmetry": "B2u (∥ b)", "relative_intensity": 0, "raman_active": false, "kinetic_energy": "O 77%"}, {"frequency_cm-1": 225, "symmetry": "B3u (∥ a)", "relative_intensity": 100, "raman_active": false, "kinetic_energy": "O 78%, Ga 20%", "motion": "stretches Ga–O"}, {"frequency_cm-1": 229, "symmetry": "B2g", "relative_intensity": null, "raman_active": true, "kinetic_energy": "O 85%"}, {"frequency_cm-1": 231, "symmetry": "B1u (∥ c)", "relative_intensity": 92, "raman_active": false, "kinetic_energy": "O 89%", "motion": "stretches Ga–O"}, {"frequency_cm-1": 240, "symmetry": "B1g", "relative_intensity": null, "raman_active": true, "kinetic_energy": "O 100%"}, {"frequency_cm-1": 249, "symmetry": "B1g", "relative_intensity": null, "raman_active": true, "kinetic_energy": "O 99%"}, {"frequency_cm-1": 253, "symmetry": "Au", "relative_intensity": null, "raman_active": false, "kinetic_energy": "Ga 68%, O 22%"}, {"frequency_cm-1": 259, "symmetry": "B2u (∥ b)", "relative_intensity": 5, "raman_active": false, "kinetic_energy": "Ga 66%, O 24%"}, {"frequency_cm-1": 263, "symmetry": "Ag", "relative_intensity": null, "raman_active": true, "kinetic_energy": "Ga 54%, O 39%"}, {"frequency_cm-1": 278, "symmetry": "B3u (∥ a)", "relative_intensity": 0, "raman_active": false, "kinetic_energy": "O 91%"}, {"frequency_cm-1": 279, "symmetry": "B3g", "relative_intensity": null, "raman_active": true, "kinetic_energy": "O 55%, Ga 43%"}, {"frequency_cm-1": 289, "symmetry": "B1u (∥ c)", "relative_intensity": 13, "raman_active": false, "kinetic_energy": "O 84%, Ga 16%"}, {"frequency_cm-1": 305, "symmetry": "B2u (∥ b)", "relative_intensity": 51, "raman_active": false, "kinetic_energy": "O 66%, Ga 33%"}, {"frequency_cm-1": 305, "symmetry": "B1u (∥ c)", "relative_intensity": 1, "raman_active": false, "kinetic_energy": "O 96%"}, {"frequency_cm-1": 307, "symmetry": "Au", "relative_intensity": null, "raman_active": false, "kinetic_energy": "O 97%"}, {"frequency_cm-1": 315, "symmetry": "Ag", "relative_intensity": null, "raman_active": true, "kinetic_energy": "O 65%, Ga 33%"}, {"frequency_cm-1": 323, "symmetry": "Au", "relative_intensity": null, "raman_active": false, "kinetic_energy": "O 90%"}, {"frequency_cm-1": 327, "symmetry": "B2g", "relative_intensity": null, "raman_active": true, "kinetic_energy": "Ga 53%, O 46%"}, {"frequency_cm-1": 339, "symmetry": "Ag", "relative_intensity": null, "raman_active": true, "kinetic_energy": "O 95%"}, {"frequency_cm-1": 348, "symmetry": "B2g", "relative_intensity": null, "raman_active": true, "kinetic_energy": "O 68%, Ga 31%"}, {"frequency_cm-1": 405, "symmetry": "B3u (∥ a)", "relative_intensity": 0, "raman_active": false, "kinetic_energy": "O 100%", "motion": "stretches Ga–O"}, {"frequency_cm-1": 420, "symmetry": "B2u (∥ b)", "relative_intensity": 14, "raman_active": false, "kinetic_energy": "O 94%"}, {"frequency_cm-1": 426, "symmetry": "B1u (∥ c)", "relative_intensity": 1, "raman_active": false, "kinetic_energy": "O 99%", "motion": "stretches Ga–O"}, {"frequency_cm-1": 437, "symmetry": "B3g", "relative_intensity": null, "raman_active": true, "kinetic_energy": "O 99%"}, {"frequency_cm-1": 485, "symmetry": "B3g", "relative_intensity": null, "raman_active": true, "kinetic_energy": "O 95%", "motion": "stretches Ga–O"}, {"frequency_cm-1": 582, "symmetry": "B1u (∥ c)", "relative_intensity": 16, "raman_active": false, "kinetic_energy": "O 94%", "motion": "stretches Ga–O"}, {"frequency_cm-1": 639, "symmetry": "B2u (∥ b)", "relative_intensity": 38, "raman_active": false, "kinetic_energy": "O 79%, Ga 21%", "motion": "stretches Ga–O"}, {"frequency_cm-1": 648, "symmetry": "Ag", "relative_intensity": null, "raman_active": true, "kinetic_energy": "O 97%", "motion": "stretches Ga–O"}, {"frequency_cm-1": 649, "symmetry": "B3g", "relative_intensity": null, "raman_active": true, "kinetic_energy": "O 85%", "motion": "stretches Ga–O"}, {"frequency_cm-1": 767, "symmetry": "B3u (∥ a)", "relative_intensity": 25, "raman_active": false, "kinetic_energy": "O 92%", "motion": "stretches Ga–O"}, {"frequency_cm-1": 867, "symmetry": "B1u (∥ c)", "relative_intensity": 6, "raman_active": false, "kinetic_energy": "O 96%", "motion": "stretches Ga–O"}]}}, "ground_state": {"method": "r²SCAN", "program": "dft", "energy_above_hull_meV_per_atom": 100, "magnetic_order": "none"}, "notes_on_the_results": {"notes": ["The second strongest line, at 231 cm⁻¹, is 92% as strong as the strongest, so a small error could make them change places. No line or strength counts as a value, since the structure is unstable.", "The Born charges, as means over directions and each element's atoms, are 2.68 for Ba, 3.19 for Ga and −2.35 for O. A line's dipole needn't follow from the mean Born charges, since their principal values run from 2.25 to 3.73 for Ga and from −3.14 to −1.73 for O.", "An imaginary frequency means that in r²SCAN the crystal would distort along that vibration. Moving the atoms along the vibration at 195i cm⁻¹ would lower the space group to C2/c.", "The remaining notes are on the crystal's structure and ground state.", "Learned potentials relaxed some other structures of this formula and put them higher, and DFT didn't calculate them, so one may still be lower."]}, "run_times": {"this_property": ["r²SCAN DFPT Γ-point phonons, permittivity and Born charges with their ground state (18 atoms, 64 k-points, further k-points of its own for the field's response): 80 s on 16 vCPUs (AMD EPYC)."]}}